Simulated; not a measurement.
{"series": "Ordered monolayers: R = benzyl; bare rutile SnO₂(110); 2.33 molecules per nm²", "what_changes": "the head", "about": "These values are gathered from the members' own records, and the series may have further members that aren't given here. A pair of members is compared in the methods that have both. The methods disagree on it if two put it in opposite orders, each by more than any stated margin, and it's otherwise too close to tell if one is within that margin. Signs are counted likewise. A percentage is null where the mean size is within the margin. Agreement between methods doesn't show that they're right.", "quantities": [{"quantity": "the energy of the equation, per molecule, in eV", "methods_and_checks": ["Plane-wave PAW DFT in VASP 6.6.1, at 0 K with no vibrations. rev-vdW-DF2 relaxed the structures, and r²SCAN+rVV10, optB88-vdW and BEEF-vdW are single points on those. These calculations missed our marks against measured monolayers, as their changes of work function are off by 69 to 87%, mostly too negative, and their energies are unchecked. A second, harder search of 55 random layers found a packing over 0.1 eV lower for 3 of them, by up to 0.3 eV (16%). It moved their changes of work function, which depend strongly on the packing, by about 0.14 eV (12%) on average, and by up to 1.6 eV."], "members": [{"member": "R–COOH → RCOO* + H*", "rev-vdW-DF2": -2.97, "r²SCAN+rVV10": -3.43, "optB88-vdW": -3.23, "BEEF-vdW": -2.57}, {"member": "R–PO(OH)₂ → RPO₃H* + H*", "note": "Protons moved as it relaxed. In each cell the molecules have given 2 to the face, where by the equation they give 1. The values are of the relaxed structure.", "rev-vdW-DF2": -3.99, "r²SCAN+rVV10": -4.56, "optB88-vdW": -4.24, "BEEF-vdW": -3.4}, {"member": "R–SH → RS* + H*", "rev-vdW-DF2": -2.23, "r²SCAN+rVV10": -2.52, "optB88-vdW": -2.44, "BEEF-vdW": -1.78}], "agreement": {"margin": 0.1, "all methods": {"on_each_member's_sign": {"agree": 3, "disagree": 0}, "on_each_pair's_order": {"agree": 3, "disagree": 0}}, "r²SCAN+rVV10 against rev-vdW-DF2": {"on_each_member's_sign": {"agree": 3, "disagree": 0}, "on_each_pair's_order": {"agree": 3, "disagree": 0}, "mean_difference": -0.44, "mean_absolute_difference_as_percent_of_the_mean_size": 14.4, "mean_absolute_difference_in_changes_between_members_as_percent_of_their_mean_size": 15.9}, "optB88-vdW against rev-vdW-DF2": {"on_each_member's_sign": {"agree": 3, "disagree": 0}, "on_each_pair's_order": {"agree": 3, "disagree": 0}, "mean_difference": -0.24, "mean_absolute_difference_as_percent_of_the_mean_size": 7.8, "mean_absolute_difference_in_changes_between_members_as_percent_of_their_mean_size": 2.8}, "BEEF-vdW against rev-vdW-DF2": {"on_each_member's_sign": {"agree": 3, "disagree": 0}, "on_each_pair's_order": {"agree": 3, "disagree": 0}, "mean_difference": 0.48, "mean_absolute_difference_as_percent_of_the_mean_size": 15.7, "mean_absolute_difference_in_changes_between_members_as_percent_of_their_mean_size": 10.8}}}, {"quantity": "the change of work function, in eV", "methods_and_checks": ["Plane-wave PAW DFT in VASP 6.6.1, at 0 K with no vibrations. rev-vdW-DF2 relaxed the structures, and r²SCAN+rVV10, optB88-vdW and BEEF-vdW are single points on those. These calculations missed our marks against measured monolayers, as their changes of work function are off by 69 to 87%, mostly too negative, and their energies are unchecked. A second, harder search of 55 random layers found a packing over 0.1 eV lower for 3 of them, by up to 0.3 eV (16%). It moved their changes of work function, which depend strongly on the packing, by about 0.14 eV (12%) on average, and by up to 1.6 eV."], "members": [{"member": "R–COOH → RCOO* + H*", "rev-vdW-DF2": -2.2, "r²SCAN+rVV10": -2.26, "optB88-vdW": -2.2, "BEEF-vdW": -2.14}, {"member": "R–PO(OH)₂ → RPO₃H* + H*", "note": "Protons moved as it relaxed. In each cell the molecules have given 2 to the face, where by the equation they give 1. The values are of the relaxed structure.", "rev-vdW-DF2": -1.04, "r²SCAN+rVV10": -0.97, "optB88-vdW": -1.04, "BEEF-vdW": -0.94}, {"member": "R–SH → RS* + H*", "rev-vdW-DF2": -0.93, "r²SCAN+rVV10": -0.92, "optB88-vdW": -0.93, "BEEF-vdW": -0.88}], "agreement": {"margin": 0.3, "all methods": {"on_each_member's_sign": {"agree": 3, "disagree": 0}, "on_each_pair's_order": {"agree": 2, "disagree": 0, "too_close_to_tell": 1}}, "r²SCAN+rVV10 against rev-vdW-DF2": {"on_each_member's_sign": {"agree": 3, "disagree": 0}, "on_each_pair's_order": {"agree": 2, "disagree": 0, "too_close_to_tell": 1}, "mean_difference": 0.00667, "mean_absolute_difference_as_percent_of_the_mean_size": 3.4, "mean_absolute_difference_in_changes_between_members_as_percent_of_their_mean_size": 10.2}, "optB88-vdW against rev-vdW-DF2": {"on_each_member's_sign": {"agree": 3, "disagree": 0}, "on_each_pair's_order": {"agree": 2, "disagree": 0, "too_close_to_tell": 1}, "mean_difference": 0.0, "mean_absolute_difference_as_percent_of_the_mean_size": 0.0, "mean_absolute_difference_in_changes_between_members_as_percent_of_their_mean_size": 0.0}, "BEEF-vdW against rev-vdW-DF2": {"on_each_member's_sign": {"agree": 3, "disagree": 0}, "on_each_pair's_order": {"agree": 2, "disagree": 0, "too_close_to_tell": 1}, "mean_difference": 0.07, "mean_absolute_difference_as_percent_of_the_mean_size": 5.0, "mean_absolute_difference_in_changes_between_members_as_percent_of_their_mean_size": 3.9}}}]}